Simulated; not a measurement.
{"material": "Pm-3m MgAg(110) on P2₁/c CaTiSiO₅(100)", "family": "metals on semiconductors and insulators", "design": {"substrate": "CaTiSiO5", "film": "MgAg", "fit": 1}, "method": "One abrupt interface between two stoichiometric slabs in vacuum, at 0 K, with the film strained to the substrate. Indices are on the axes of each space group's standard setting. Each crystal was relaxed beforehand in r²SCAN+rVV10 in VASP. The learned potential PET-MAD ranked its faces and endings, and with D3 chose the arrangement, and but for magnetic metals and some other magnets set the film's thinning and inner displacements and each slab's far face, which DFT holds as they are. r²SCAN+rVV10 in our DFT code (PAW, 480 eV, dipole correction) relaxed up to 6 Å on each side of the interface, and the same atoms of each slab alone, for up to three pairs of endings. The values are those of the pair with the highest work of separation less the cost of its two cuts, which is the potential's less what the bare slabs gain in DFT. Band edges are those of the unstrained bulk crystals in HSE06, plus any spin–orbit shift from r²SCAN in VASP, lined up by the atoms' potentials in each slab's middle, and followed to the interface along any field there.", "check_against_measurements": {"summary": "The barriers were compared with published measurements on 249 pairs, whatever face was measured and with a pair's two barriers related by its measured gap, and were 0.45 eV off for electrons and 0.53 for holes (root mean square), with the largest misses on wide gaps. Their differences between two substrates under one metal beat predicting none, though for electrons only narrowly without the gaps of over 5 eV, but those between two metals on one substrate didn't: they were 0.44 eV off against 0.38, though 70% of those measured at 0.2 eV or more had the right sign. The works were compared with those of 62 pairs, mostly from liquid drops on ceramics or glass and then raised by 28% (the median by which the solid metals' calculated surface energies exceed their liquids' measured surface tensions), and were 0.76 J/m² too high on average, most of all on nitrides, SiC and diamond, and their differences were worse than predicting none (1.04 against 0.54 J/m²). The dipole is unchecked. Where two metals' barriers were calculated to differ by 0.65 eV or more, the measured difference was typically a third of that, so a ranking of metals is the calculation's, and may not hold in real contacts. The 25 electron barriers that were calculated at 0.6 eV or less, with 1.5 eV or more for holes, were 0.5 eV too low on average. About a fifth of the library was added after this comparison: most of its magnets, ordered alloys and semimetals, every crystal of over 24 atoms, and those with Pr, Nd or a noble gas. Eleven electron barriers with those metals, seven of them Cr's, were then 0.77 eV off, or 0.43 without Cr on BN, which was 2.2 eV too low. Three more were stopped unfinished.", "properties": {"electron barrier": {"bar": "missed, with an error in a change of substrate of 0.63 eV, against a bar of 0.40 and 1.31 for predicting no change", "least_change_taken_as_resolved": "0.65 eV"}, "hole barrier": {"bar": "missed, with an error in a change of substrate of 0.80 eV, against a bar of 0.40 and 1.71 for predicting no change", "least_change_taken_as_resolved": "0.8 eV"}}, "failed": {"a barrier's change between two metals on one substrate": "an error of 0.44 eV, against a bar of 0.40 and 0.38 for predicting no change", "work of separation": "an error in a change of 1.04 J/m², against a bar of 0.45 and 0.54 for predicting no change"}}, "known_limit": "Against measurements of liquid metals on crystals with a gap, this method's works of separation did worse than predicting no change. They are those of ideal, clean faces, and can be many times the measured ones, above all on diamond, SiC and nitrides.", "warnings": ["Only those faces of CaTiSiO₅ that have small cells were tried, so it may have one of lower energy.", "Nothing tests how far the two crystals would react in time, or whether this interface could be grown. Other faces, endings or oxygen contents can give very different values."], "caution": "Some of these results are doubtful; see the notes after them.", "substrate": {"formula": "CaTiSiO5", "space_group": "P2_1/c", "lattice_lengths_A": [6.542, 8.702, 7.012], "face": "(100)", "cells_in_the_ending": 1, "outer_planes_before_relaxing": "O₂, O₂ at 0.5 Å, Ca₂Ti₂Si₂O₂ at 1.1 Å, O₂ at 1.7 Å", "on_the_relaxed_bare_face": "each element's outermost atom lies at a depth of 0.0 Å for O, 0.7 Å for Ca, 1.0 Å for Si and 1.0 Å for Ti", "hse06_gap_eV": 4.74, "r2scan_rvv10_gap_without_spin_orbit_coupling_eV": 3.5, "spin_orbit_coupling_included": false, "bare_ionisation_energy_eV": 8.17, "bare_electron_affinity_eV": 3.44}, "film": {"formula": "MgAg", "space_group": "Pm-3m", "lattice_lengths_A": [3.286, 3.286, 3.286], "face": "(110)", "cells_in_the_ending": 1, "outer_planes_before_relaxing": "MgAg, MgAg at 2.3 Å", "on_the_relaxed_bare_face": "each element's outermost atom lies at a depth of 0.0 Å for Mg and 0.2 Å for Ag", "note": "The lattice lengths are the unstrained crystal's, and the bare levels the strained film's.", "bare_work_function_eV": 4.09}, "fit": "8 cells of MgAg(110) on 2 of CaTiSiO₅(100), with [1-1-1] along [01-1], in 122.0 Å² and 336 atoms; the film is strained by +3.0% and −3.0% in the plane and −0.5% along its normal", "values": {"electron_barrier_eV": 0.39, "hole_barrier_eV": 4.35, "work_of_separation_J_per_m2": 0.9, "shortest_distance_across_A": 1.96, "interface_dipole_eV": 0.27}, "standard_errors": {"electron_barrier_eV": 0.2, "hole_barrier_eV": 0.2, "interface_dipole_eV": 0.2}, "definitions": {"electron_barrier_eV": "The substrate's conduction edge less the Fermi level.", "hole_barrier_eV": "The Fermi level less the substrate's valence edge.", "work_of_separation_J_per_m2": "The energy to part the interface into two relaxed slabs, with the film still strained.", "shortest_distance_across_A": "The shortest distance between an atom of the substrate and one of the film.", "interface_dipole_eV": "How far joining raises the film's levels against the substrate's, from where a common vacuum level puts them.", "standard_errors": "Rough allowances for tied endings, a field in a slab, charge in r²SCAN's bands or a semimetal's gap on the k-mesh. They aren't statistical, and leave out the method's own error."}, "search": ["the learned potential PET-MAD, with D3's dispersion, relaxed 32 placings of 2 pairs of endings, and has a work of separation of 1.20 J/m² for this one", "CaTiSiO₅ ends, before relaxing and in one cell of its face, in O₂, O₂ at 0.5 Å, Ca₂Ti₂Si₂O₂ at 1.1 Å, O₂ at 1.7 Å", "MgAg ends, before relaxing and in one cell of its face, in MgAg, MgAg at 2.3 Å"], "other_endings": ["in the same DFT with CaTiSiO₅ ending in another arrangement of the same planes, which ranks 0.00 J/m² behind: electron barrier 0.38 eV, hole barrier 4.35 eV, dipole +0.26 eV and work of separation 0.90 J/m², with a bare ionisation energy of 8.19 eV for CaTiSiO₅ and Mg–O nearest across (its joined cell's furthest atom, of O, moved 0.62 Å; less sure, for charge in r²SCAN's own bands)", "another pair of endings ties with the first, in this ranking or in the potential's alone, so its values could have come first"], "bonding": "shortest distance across 1.96 Å (Mg–O, the film's atom first); contacts within 1.17 times their covalent radii and 0.7 Å of both atoms' shortest: Mg–O 6.6 per nm² at 1.96–2.19 Å, Ag–O 0.8 per nm² at 2.45 Å, Mg–Si 0.8 per nm² at 2.76 Å, Ag–Ti 2.5 per nm² at 3.28–3.51 Å, Ag–Ca 0.8 per nm² at 3.29 Å, Mg–Ti 0.8 per nm² at 3.50 Å", "structure": {"cell_A": [[7.012, 8.702, 0.0], [-7.012, 8.702, 0.0], [0.0, 0.0, 48.0]], "symbols": "O O O O O O Ca Ca Ti Ti Si Si O O O O O O O O Si Si Ti Ti Ca Ca O O O O O O O O O O O O Ca Ca Ti Ti Si Si O O O O O O O O Si Si Ca Ca Ti Ti O O O O O O O O O O O O Ca Ca Ti Ti Si Si O O O O O O O O Si Si Ca Ca Ti Ti O O O O O O O O O O O O Ca Ca Ti Ti Si Si O O O O O O O O Si Si Ca Ca Ti Ti O O O O O O O O O O O O Ca Ca Ti Ti Si Si O O O O O O O O Si Si Ti Ti Ca Ca O O O O O O O O O O O O Ca Ca Ti Ti Si Si O O O O O O O O Si Si Ca Ca Ti Ti O O O O O O O O O O O O Ca Ca Ti Ti Si Si O O O O O O O O Si Si Ca Ca Ti Ti O O O O O O O O O O O O Ca Ca Ti Ti Si Si O O O O O O O O Si Si Ca Ca Ti Ti O O O O O O Mg Ag Mg Ag Mg Ag Mg Ag Mg Ag Mg Ag Mg Ag Mg Ag Mg Ag Mg Ag Mg Ag Mg Ag Mg Ag Mg Ag Mg Ag Mg Ag Mg Ag Mg Ag Mg Ag Mg Ag Mg Ag Mg Ag Mg Ag Mg Ag Mg Ag Mg Ag Mg Ag Mg Ag Mg Ag Mg Ag Mg Ag Mg Ag Mg Ag Mg Ag Mg Ag Mg Ag Mg Ag Mg Ag Mg Ag Mg Ag", "substrate_atoms": 256, "positions_from_the_learned_potential_A": [[-3.3, 11.49, 6.93], [0.2, 1.56, 6.93], [2.37, 8.45, 7.37], [-1.14, 13.31, 7.37], [4.67, 7.09, 7.47], [1.17, 5.97, 7.47], [1.31, 3.52, 7.65], [-2.19, 9.53, 7.65], [2.82, 6.72, 7.99], [-0.68, 15.04, 7.99], [-2.48, 12.47, 7.88], [-5.99, 9.29, 7.88], [-0.06, 16.89, 8.49], [3.45, 4.87, 8.48], [-1.84, 11.48, 9.04], [-5.34, 10.28, 9.04], [-0.87, 14.65, 9.78], [2.63, 7.11, 9.78], [-2.52, 9.01, 10.21], [0.98, 4.04, 10.2], [-0.21, 13.61, 10.89], [3.29, 8.15, 10.89], [1.52, 2.19, 10.83], [-1.98, 10.86, 10.83], [3.28, 5.02, 10.88], [-0.23, 16.73, 10.88], [-0.25, 10.26, 10.92], [-3.76, 11.49, 10.92], [-4.94, 9.03, 11.49], [-1.43, 12.73, 11.49], [0.41, 5.95, 11.97], [3.92, 7.1, 11.97], [1.29, 2.75, 12.76], [-2.22, 10.3, 12.76], [6.66, 8.37, 13.25], [3.15, 4.68, 13.25], [1.95, 7.15, 13.86], [-1.55, 14.61, 13.86], [-1.54, 12.35, 13.86], [-5.05, 9.41, 13.86], [0.2, 6.53, 13.86], [3.71, 6.52, 13.86], [1.95, 3.76, 13.87], [-1.56, 9.3, 13.87], [4.26, 8.37, 14.48], [0.75, 4.68, 14.48], [-4.41, 11.45, 14.97], [-0.9, 10.3, 14.97], [3.49, 5.95, 15.75], [-0.02, 15.8, 15.75], [-5.18, 9.04, 16.24], [-1.67, 12.72, 16.24], [-2.87, 13.65, 16.86], [0.64, 8.11, 16.86], [0.62, 5.05, 16.86], [4.13, 8.0, 16.86], [-1.12, 10.87, 16.86], [-4.63, 10.88, 16.86], [-2.87, 10.26, 16.87], [0.63, 2.79, 16.87], [-0.56, 9.03, 17.48], [2.94, 4.02, 17.48], [-2.21, 14.65, 17.96], [1.3, 7.1, 17.96], [-1.33, 11.45, 18.75], [-4.84, 10.3, 18.75], [4.03, 8.37, 19.24], [0.53, 4.68, 19.24], [-0.67, 15.85, 19.85], [2.84, 5.91, 19.85], [2.85, 3.65, 19.85], [-0.66, 9.41, 19.85], [4.6, 6.53, 19.86], [1.09, 6.52, 19.86], [-0.67, 12.46, 19.86], [-4.18, 9.3, 19.86], [1.64, 8.37, 20.48], [-1.87, 13.39, 20.48], [-0.02, 11.45, 20.97], [-3.52, 10.3, 20.97], [0.87, 5.95, 21.74], [4.37, 7.1, 21.74], [-0.79, 9.04, 22.23], [2.72, 4.02, 22.23], [1.52, 4.95, 22.85], [5.03, 8.11, 22.85], [-2.0, 13.76, 22.86], [1.51, 8.0, 22.86], [-3.75, 10.87, 22.86], [-0.24, 10.88, 22.86], [-5.49, 10.26, 22.86], [-1.99, 11.5, 22.86], [-3.18, 9.03, 23.47], [0.32, 4.02, 23.47], [2.18, 5.95, 23.96], [5.69, 7.1, 23.96], [-3.99, 11.44, 24.77], [-0.48, 10.31, 24.8], [1.41, 8.38, 25.28], [-2.1, 13.4, 25.23], [3.72, 7.13, 25.85], [0.23, 5.9, 25.83], [0.24, 3.65, 25.84], [-3.25, 9.37, 25.77], [1.97, 6.54, 25.82], [-1.52, 15.24, 25.81], [-3.31, 12.48, 25.8], [0.2, 0.63, 25.91], [5.99, 8.4, 26.49], [2.51, 4.66, 26.49], [-2.63, 11.46, 26.9], [0.72, 1.64, 27.1], [-1.71, 14.72, 27.69], [1.76, 7.07, 27.74], [-3.51, 9.18, 28.12], [0.11, 3.98, 28.36], [-1.15, 13.72, 28.85], [2.33, 8.0, 28.94], [2.32, 4.97, 28.79], [5.87, 8.03, 28.82], [0.64, 2.07, 29.01], [-2.83, 10.99, 28.68], [-1.22, 10.29, 29.14], [-4.57, 11.34, 29.44], [-5.9, 8.9, 29.36], [-2.46, 12.82, 29.27], [-0.6, 14.76, 29.97], [2.72, 6.9, 30.08], [3.71, 11.49, 6.93], [0.2, 10.26, 6.93], [-4.65, 8.45, 7.37], [-1.14, 4.6, 7.37], [-2.34, 7.09, 7.47], [1.17, 14.67, 7.47], [1.31, 12.22, 7.65], [4.82, 9.53, 7.65], [-4.19, 6.72, 7.99], [-0.68, 6.34, 7.99], [-2.48, 3.77, 7.88], [1.03, 9.29, 7.88], [-0.06, 8.19, 8.49], [-3.56, 4.87, 8.48], [-1.84, 2.78, 9.04], [1.67, 10.28, 9.04], [-0.87, 5.95, 9.78], [-4.38, 7.11, 9.78], [4.49, 9.01, 10.21], [0.98, 12.74, 10.2], [-0.21, 4.91, 10.89], [-3.72, 8.15, 10.89], [1.52, 10.89, 10.83], [5.03, 10.86, 10.83], [-3.73, 5.02, 10.88], [-0.23, 8.03, 10.88], [-0.25, 1.56, 10.92], [3.25, 11.49, 10.92], [2.07, 9.03, 11.49], [-1.43, 4.02, 11.49], [0.41, 14.65, 11.97], [-3.09, 7.1, 11.97], [1.29, 11.45, 12.76], [4.8, 10.3, 12.76], [-0.36, 8.37, 13.25], [3.15, 13.38, 13.25], [-5.06, 7.15, 13.86], [-1.55, 5.91, 13.86], [-1.54, 3.65, 13.86], [1.97, 9.41, 13.86], [0.2, 15.23, 13.86], [-3.3, 6.52, 13.86], [1.95, 12.46, 13.87], [5.46, 9.3, 13.87], [-2.76, 8.37, 14.48], [0.75, 13.39, 14.48], [2.6, 11.45, 14.97], [-0.9, 1.6, 14.97], [-3.52, 5.95, 15.75], [-0.02, 7.1, 15.75], [1.84, 9.04, 16.24], [-1.67, 4.02, 16.24], [-2.87, 4.95, 16.86], [-6.38, 8.11, 16.86], [0.62, 13.76, 16.86], [-2.89, 8.0, 16.86], [-1.12, 2.17, 16.86], [2.38, 10.88, 16.86], [4.14, 10.26, 16.87], [0.63, 11.5, 16.87], [6.45, 9.03, 17.48], [2.94, 12.72, 17.48], [-2.21, 5.95, 17.96], [-5.72, 7.1, 17.96], [-1.33, 2.75, 18.75], [2.17, 10.3, 18.75], [-2.98, 8.37, 19.24], [0.53, 13.38, 19.24], [-0.67, 7.15, 19.85], [-4.17, 5.91, 19.85], [2.85, 12.35, 19.85], [6.36, 9.41, 19.85], [-2.42, 6.53, 19.86], [1.09, 15.22, 19.86], [-0.67, 3.76, 19.86], [2.83, 9.3, 19.86], [-5.38, 8.37, 20.48], [-1.87, 4.68, 20.48], [-0.02, 2.75, 20.97], [3.49, 10.3, 20.97], [0.87, 14.66, 21.74], [-2.64, 7.1, 21.74], [6.23, 9.04, 22.23], [2.72, 12.72, 22.23], [1.52, 13.65, 22.85], [-1.98, 8.11, 22.85], [-2.0, 5.05, 22.86], [-5.51, 8.0, 22.86], [3.27, 10.87, 22.86], [-0.24, 2.18, 22.86], [1.52, 10.26, 22.86], [-1.99, 2.79, 22.86], [3.83, 9.03, 23.47], [0.32, 12.72, 23.47], [2.18, 14.65, 23.96], [-1.32, 7.1, 23.96], [3.04, 11.42, 24.81], [-0.43, 1.63, 24.8], [-5.58, 8.4, 25.35], [-2.09, 4.64, 25.3], [-3.28, 7.12, 25.85], [0.22, 14.62, 25.85], [0.23, 12.37, 25.82], [3.72, 9.37, 25.82], [-5.02, 6.51, 25.84], [-1.51, 6.51, 25.82], [3.7, 12.43, 25.89], [0.17, 9.28, 25.87], [-1.0, 8.36, 26.52], [2.51, 13.35, 26.53], [4.32, 11.39, 27.03], [0.81, 10.3, 27.01], [-1.68, 5.96, 27.7], [-5.19, 7.0, 27.77], [3.58, 8.97, 28.46], [0.07, 12.71, 28.38], [-1.13, 4.94, 28.84], [-4.57, 8.12, 28.79], [2.33, 13.74, 28.94], [-1.31, 7.95, 28.94], [0.6, 10.81, 28.82], [4.09, 10.9, 28.86], [-1.19, 1.61, 29.46], [2.33, 11.4, 29.13], [1.1, 8.96, 29.51], [-2.43, 4.09, 29.4], [-0.76, 5.88, 30.1], [-3.68, 7.3, 29.87], [-4.04, 11.3, 41.07], [0.34, 3.68, 40.79], [0.78, 2.05, 38.62], [2.53, 4.23, 38.71], [-4.05, 11.3, 36.38], [0.33, 3.68, 36.38], [0.71, 2.07, 34.15], [2.54, 4.19, 33.99], [-4.23, 11.24, 31.51], [0.45, 3.73, 31.99], [-0.54, 15.65, 41.07], [3.85, 8.03, 40.79], [4.28, 6.4, 38.62], [6.04, 8.58, 38.71], [-0.54, 15.65, 36.38], [3.84, 8.03, 36.38], [4.26, 6.41, 34.09], [6.03, 8.55, 33.97], [-0.5, 15.41, 31.8], [3.92, 8.35, 31.98], [2.09, 5.86, 41.07], [-0.54, 6.95, 40.79], [-0.1, 5.31, 38.62], [1.65, 7.49, 38.71], [2.09, 5.86, 36.38], [-0.54, 6.95, 36.38], [-0.02, 5.39, 34.14], [1.66, 7.66, 33.99], [2.21, 6.08, 31.83], [-0.58, 7.2, 32.12], [5.6, 10.21, 41.07], [2.97, 11.3, 40.79], [3.41, 9.67, 38.62], [-1.85, 3.14, 38.71], [5.59, 10.21, 36.38], [2.96, 11.3, 36.38], [3.47, 9.77, 34.16], [-1.81, 3.29, 33.89], [-1.33, 1.67, 31.55], [3.01, 11.32, 31.9], [1.22, 9.12, 41.07], [-1.41, 10.21, 40.79], [-0.98, 8.58, 38.62], [0.78, 10.75, 38.71], [1.21, 9.12, 36.38], [-1.42, 10.21, 36.38], [-1.08, 8.64, 34.19], [0.8, 10.67, 34.13], [1.18, 9.24, 31.58], [-1.54, 10.17, 31.84], [-2.29, 4.77, 41.07], [2.09, 14.56, 40.79], [2.53, 12.93, 38.62], [-2.73, 6.4, 38.71], [-2.3, 4.77, 36.38], [2.09, 14.56, 36.38], [2.54, 12.85, 34.24], [-2.7, 6.32, 33.96], [-2.13, 4.84, 31.4], [2.18, 14.27, 32.1], [0.34, 12.38, 41.07], [-2.29, 13.47, 40.79], [-1.85, 11.84, 38.62], [-0.1, 14.02, 38.71], [0.33, 12.38, 36.38], [-2.3, 13.47, 36.38], [-1.85, 11.75, 34.19], [-0.14, 13.97, 34.11], [0.34, 12.26, 31.93], [-2.33, 13.17, 32.05], [-3.17, 8.03, 41.07], [-5.8, 9.12, 40.79], [-5.36, 7.49, 38.62], [-3.61, 9.67, 38.71], [-3.17, 8.03, 36.38], [-5.8, 9.12, 36.38], [-5.36, 7.44, 34.13], [-3.72, 9.7, 33.94], [-3.35, 7.95, 31.73], [-5.94, 9.12, 32.03]], "relaxed_positions_A": [[-3.3, 11.49, 6.93], [0.2, 1.56, 6.93], [2.37, 8.45, 7.37], [-1.14, 13.31, 7.37], [4.67, 7.09, 7.47], [1.17, 5.97, 7.47], [1.31, 3.52, 7.65], [-2.19, 9.53, 7.65], [2.82, 6.72, 7.99], [-0.68, 15.04, 7.99], [-2.48, 12.47, 7.88], [-5.99, 9.29, 7.88], [-0.06, 16.89, 8.49], [3.45, 4.87, 8.48], [-1.84, 11.48, 9.04], [-5.34, 10.28, 9.04], [-0.87, 14.65, 9.78], [2.63, 7.11, 9.78], [-2.52, 9.01, 10.21], [0.98, 4.04, 10.2], [-0.21, 13.61, 10.89], [3.29, 8.15, 10.89], [1.52, 2.19, 10.83], [-1.98, 10.86, 10.83], [3.28, 5.02, 10.88], [-0.23, 16.73, 10.88], [-0.25, 10.26, 10.92], [-3.76, 11.49, 10.92], [-4.94, 9.03, 11.49], [-1.43, 12.73, 11.49], [0.41, 5.95, 11.97], [3.92, 7.1, 11.97], [1.29, 2.75, 12.76], [-2.22, 10.3, 12.76], [6.66, 8.37, 13.25], [3.15, 4.68, 13.25], [1.95, 7.15, 13.86], [-1.55, 14.61, 13.86], [-1.54, 12.35, 13.86], [-5.05, 9.41, 13.86], [0.2, 6.53, 13.86], [3.71, 6.52, 13.86], [1.95, 3.76, 13.87], [-1.56, 9.3, 13.87], [4.26, 8.37, 14.48], [0.75, 4.68, 14.48], [-4.41, 11.45, 14.97], [-0.9, 10.3, 14.97], [3.49, 5.95, 15.75], [-0.02, 15.8, 15.75], [-5.18, 9.04, 16.24], [-1.67, 12.72, 16.24], [-2.87, 13.65, 16.86], [0.64, 8.11, 16.86], [0.62, 5.05, 16.86], [4.13, 8.0, 16.86], [-1.12, 10.87, 16.86], [-4.63, 10.88, 16.86], [-2.87, 10.26, 16.87], [0.63, 2.79, 16.87], [-0.56, 9.03, 17.48], [2.94, 4.02, 17.48], [-2.21, 14.65, 17.96], [1.3, 7.1, 17.96], [-1.33, 11.45, 18.75], [-4.84, 10.3, 18.75], [4.03, 8.37, 19.24], [0.53, 4.68, 19.24], [-0.67, 15.85, 19.85], [2.84, 5.91, 19.85], [2.85, 3.65, 19.85], [-0.66, 9.41, 19.85], [4.6, 6.53, 19.86], [1.09, 6.52, 19.86], [-0.67, 12.46, 19.86], [-4.18, 9.3, 19.86], [1.64, 8.37, 20.48], [-1.87, 13.39, 20.48], [-0.02, 11.45, 20.97], [-3.52, 10.3, 20.97], [0.87, 5.95, 21.74], [4.37, 7.1, 21.74], [-0.79, 9.04, 22.23], [2.72, 4.02, 22.23], [1.52, 4.95, 22.85], [5.03, 8.11, 22.85], [-2.0, 13.76, 22.86], [1.51, 8.0, 22.86], [-3.75, 10.87, 22.86], [-0.24, 10.88, 22.86], [-5.49, 10.26, 22.86], [-1.99, 11.5, 22.86], [-3.18, 9.03, 23.47], [0.32, 4.02, 23.47], [2.18, 5.95, 23.96], [5.69, 7.1, 23.96], [-3.98, 11.44, 24.74], [-0.46, 10.31, 24.78], [1.4, 8.38, 25.24], [-2.1, 13.39, 25.21], [3.71, 7.15, 25.84], [0.22, 5.89, 25.83], [0.2, 3.65, 25.86], [-3.25, 9.38, 25.79], [1.97, 6.54, 25.85], [-1.52, 15.24, 25.83], [-3.31, 12.47, 25.8], [0.2, 0.63, 25.9], [5.99, 8.41, 26.49], [2.51, 4.65, 26.49], [-2.65, 11.45, 26.9], [0.72, 1.66, 27.07], [-1.71, 14.71, 27.69], [1.76, 7.08, 27.73], [-3.51, 9.17, 28.11], [0.1, 3.99, 28.34], [-1.15, 13.72, 28.86], [2.32, 8.0, 28.96], [2.32, 4.98, 28.79], [5.91, 8.02, 28.8], [0.64, 2.08, 29.02], [-2.83, 10.99, 28.73], [-1.2, 10.28, 29.09], [-4.59, 11.35, 29.44], [-5.9, 8.91, 29.36], [-2.45, 12.82, 29.27], [-0.6, 14.76, 29.97], [2.71, 6.88, 30.07], [3.71, 11.49, 6.93], [0.2, 10.26, 6.93], [-4.65, 8.45, 7.37], [-1.14, 4.6, 7.37], [-2.34, 7.09, 7.47], [1.17, 14.67, 7.47], [1.31, 12.22, 7.65], [4.82, 9.53, 7.65], [-4.19, 6.72, 7.99], [-0.68, 6.34, 7.99], [-2.48, 3.77, 7.88], [1.03, 9.29, 7.88], [-0.06, 8.19, 8.49], [-3.56, 4.87, 8.48], [-1.84, 2.78, 9.04], [1.67, 10.28, 9.04], [-0.87, 5.95, 9.78], [-4.38, 7.11, 9.78], [4.49, 9.01, 10.21], [0.98, 12.74, 10.2], [-0.21, 4.91, 10.89], [-3.72, 8.15, 10.89], [1.52, 10.89, 10.83], [5.03, 10.86, 10.83], [-3.73, 5.02, 10.88], [-0.23, 8.03, 10.88], [-0.25, 1.56, 10.92], [3.25, 11.49, 10.92], [2.07, 9.03, 11.49], [-1.43, 4.02, 11.49], [0.41, 14.65, 11.97], [-3.09, 7.1, 11.97], [1.29, 11.45, 12.76], [4.8, 10.3, 12.76], [-0.36, 8.37, 13.25], [3.15, 13.38, 13.25], [-5.06, 7.15, 13.86], [-1.55, 5.91, 13.86], [-1.54, 3.65, 13.86], [1.97, 9.41, 13.86], [0.2, 15.23, 13.86], [-3.3, 6.52, 13.86], [1.95, 12.46, 13.87], [5.46, 9.3, 13.87], [-2.76, 8.37, 14.48], [0.75, 13.39, 14.48], [2.6, 11.45, 14.97], [-0.9, 1.6, 14.97], [-3.52, 5.95, 15.75], [-0.02, 7.1, 15.75], [1.84, 9.04, 16.24], [-1.67, 4.02, 16.24], [-2.87, 4.95, 16.86], [-6.38, 8.11, 16.86], [0.62, 13.76, 16.86], [-2.89, 8.0, 16.86], [-1.12, 2.17, 16.86], [2.38, 10.88, 16.86], [4.14, 10.26, 16.87], [0.63, 11.5, 16.87], [6.45, 9.03, 17.48], [2.94, 12.72, 17.48], [-2.21, 5.95, 17.96], [-5.72, 7.1, 17.96], [-1.33, 2.75, 18.75], [2.17, 10.3, 18.75], [-2.98, 8.37, 19.24], [0.53, 13.38, 19.24], [-0.67, 7.15, 19.85], [-4.17, 5.91, 19.85], [2.85, 12.35, 19.85], [6.36, 9.41, 19.85], [-2.42, 6.53, 19.86], [1.09, 15.22, 19.86], [-0.67, 3.76, 19.86], [2.83, 9.3, 19.86], [-5.38, 8.37, 20.48], [-1.87, 4.68, 20.48], [-0.02, 2.75, 20.97], [3.49, 10.3, 20.97], [0.87, 14.66, 21.74], [-2.64, 7.1, 21.74], [6.23, 9.04, 22.23], [2.72, 12.72, 22.23], [1.52, 13.65, 22.85], [-1.98, 8.11, 22.85], [-2.0, 5.05, 22.86], [-5.51, 8.0, 22.86], [3.27, 10.87, 22.86], [-0.24, 2.18, 22.86], [1.52, 10.26, 22.86], [-1.99, 2.79, 22.86], [3.83, 9.03, 23.47], [0.32, 12.72, 23.47], [2.18, 14.65, 23.96], [-1.32, 7.1, 23.96], [3.06, 11.42, 24.79], [-0.43, 1.63, 24.77], [-5.59, 8.41, 25.32], [-2.1, 4.64, 25.27], [-3.29, 7.13, 25.84], [0.22, 14.61, 25.84], [0.23, 12.37, 25.83], [3.69, 9.37, 25.85], [-5.02, 6.53, 25.86], [-1.52, 6.5, 25.84], [3.71, 12.43, 25.89], [0.18, 9.28, 25.86], [-1.0, 8.37, 26.51], [2.51, 13.35, 26.53], [4.33, 11.4, 27.03], [0.83, 10.28, 26.99], [-1.7, 5.94, 27.69], [-5.2, 7.02, 27.76], [3.58, 8.96, 28.47], [0.06, 12.71, 28.37], [-1.13, 4.94, 28.84], [-4.58, 8.13, 28.79], [2.38, 13.76, 28.91], [-1.34, 7.95, 28.93], [0.6, 10.83, 28.81], [4.08, 10.88, 28.89], [-1.18, 1.59, 29.45], [2.33, 11.43, 29.11], [1.11, 8.96, 29.53], [-2.42, 4.09, 29.42], [-0.74, 5.92, 30.08], [-3.69, 7.28, 29.85], [-4.05, 11.28, 41.17], [0.34, 3.67, 40.9], [0.77, 2.04, 38.73], [2.53, 4.21, 38.82], [-4.05, 11.28, 36.49], [0.33, 3.67, 36.49], [0.7, 2.05, 34.28], [2.54, 4.13, 34.07], [-4.24, 11.22, 31.51], [0.44, 3.67, 32.05], [-0.54, 15.63, 41.17], [3.84, 8.02, 40.9], [4.28, 6.39, 38.73], [6.03, 8.57, 38.82], [-0.55, 15.63, 36.49], [3.84, 8.02, 36.49], [4.24, 6.4, 34.19], [6.02, 8.55, 34.07], [-0.52, 15.37, 31.83], [3.91, 8.34, 32.07], [2.09, 5.85, 41.17], [-0.54, 6.93, 40.9], [-0.1, 5.3, 38.73], [1.65, 7.48, 38.82], [2.08, 5.84, 36.49], [-0.55, 6.93, 36.49], [-0.02, 5.39, 34.22], [1.64, 7.68, 34.03], [2.18, 6.08, 31.84], [-0.61, 7.2, 32.16], [5.59, 10.2, 41.17], [2.97, 11.28, 40.9], [3.4, 9.65, 38.73], [-1.86, 3.13, 38.82], [5.59, 10.2, 36.49], [2.96, 11.28, 36.49], [3.46, 9.76, 34.28], [-1.8, 3.26, 33.98], [-1.34, 1.65, 31.54], [3.05, 11.3, 31.97], [1.21, 9.11, 41.17], [-1.42, 10.2, 40.9], [-0.98, 8.56, 38.73], [0.77, 10.74, 38.82], [1.21, 9.11, 36.49], [-1.42, 10.2, 36.49], [-1.08, 8.62, 34.28], [0.81, 10.65, 34.2], [1.15, 9.25, 31.59], [-1.6, 10.15, 31.9], [-2.29, 4.76, 41.17], [2.09, 14.55, 40.9], [2.53, 12.92, 38.73], [-2.73, 6.39, 38.82], [-2.3, 4.76, 36.49], [2.08, 14.55, 36.49], [2.53, 12.83, 34.33], [-2.7, 6.3, 34.03], [-2.08, 4.83, 31.43], [2.19, 14.24, 32.16], [0.34, 12.37, 41.17], [-2.29, 13.46, 40.9], [-1.86, 11.83, 38.73], [-0.1, 14.0, 38.82], [0.33, 12.37, 36.49], [-2.3, 13.46, 36.49], [-1.84, 11.73, 34.29], [-0.14, 13.95, 34.2], [0.33, 12.24, 31.99], [-2.36, 13.17, 32.13], [-3.17, 8.02, 41.17], [-5.8, 9.11, 40.9], [-5.36, 7.48, 38.73], [-3.61, 9.65, 38.82], [-3.18, 8.02, 36.49], [-5.8, 9.11, 36.49], [-5.36, 7.41, 34.22], [-3.74, 9.71, 34.02], [-3.38, 7.92, 31.73], [-5.96, 9.11, 32.1]], "largest_force_eV_per_A": 0.076}, "notes_on_the_results": {"warnings": ["The Fermi level has reached r²SCAN's own conduction band, whose carriers hold it back, so the barriers are less sure. The edges are read just behind the relaxed atoms."]}, "run_times": ["structure search with the learned potential PET-MAD and D3 (336 atoms): 1,165 s on 16 vCPUs (AMD EPYC).", "r²SCAN+rVV10 potentials and edges of a bulk crystal in our DFT code (32 atoms): 12 s on 16 vCPUs (AMD EPYC).", "HSE06 band edges of a bulk crystal in our DFT code (32 atoms): 13 s on 60 vCPUs (AMD EPYC).", "r²SCAN+rVV10 relaxation of a slab in our DFT code, 5 runs (80 to 336 atoms): 90 to 3,088 s each on 16 vCPUs (Intel Xeon).", "r²SCAN+rVV10 single point of a slab in our DFT code, 4 runs (256 to 336 atoms): 301 to 1,121 s each on 60 vCPUs (AMD EPYC, Intel Xeon).", "r²SCAN+rVV10 single point of a slab in our DFT code (80 atoms): 98 s on 16 vCPUs (Intel Xeon)."]}